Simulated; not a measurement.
{"series": "Thermal ALD from Ru(CO)5 and Al(CH3)2Cl and then H2", "what_changes": "the film or its face", "about": "These values are gathered from the members' own records, and the series may have further members that aren't given here. A pair of members is compared in the methods that have both. The methods disagree on it if two put it in opposite orders, each by more than any stated margin, and it's otherwise too close to tell if one is within that margin. Signs are counted likewise. A percentage is null where the mean size is within the margin. Agreement between methods doesn't show that they're right.", "quantities": [{"quantity": "the lowest temperature at which the precursor by itself goes on depositing its metal, or a carbide, nitride, oxide or phosphide of it, in K", "methods_and_checks": ["Our own mean-field simulations of thermal ALD on one face of the film, every 25 °C from 50 to 650 °C, with rate constants from plane-wave DFT: rev-vdW-DF2's structures and vibrations, and each functional's single points. Doses are 10 Pa of the precursor for 2 s and 100 Pa of each co-reactant for 10 s. optB88-vdW is close kin to rev-vdW-DF2, and RPBE has no dispersion, which can give a molecule a false barrier to landing. The model has only the film's own surface and buries free carbon only where a quantity says so, so it can miss the decomposition that ends a real window. It assumes that by-products never return, so that an uphill cycle can run, that a dose of Si or B limits itself, and that just one layer of a compound film can react in a cycle, and mixes freely. It also assumes that H and a co-reactant's own species don't crowd the precursor's, though in DFT's layers they do. Many windows rest on that, so a note gives rev-vdW-DF2's value with shared crowding where it differs. Each cycle has its own list of steps, whose choice can change a carbon-bearing precursor's growth hundreds of times, and decide whether there is any. A full layer can jam, since a step's products need their whole size in it, which can give a false lack of growth. Growth can be very sensitive to those sizes: making one residue 7% smaller cut one cycle's a hundredfold, and giving fragments that differ only in H their own sizes, in place of one, moved some onsets by over 200 K, in several functionals alike. Growth counts as the film's where it's near its composition, the precursor doesn't go on depositing with its residues, and no one foreign solid stays favoured, with over one atom a nm² of its foreign elements on the face, through all the doses (in unlimited growth, the precursor's) of the last cycle, or of most of the last ones where they swing. One usually is after some dose, so a real film may be impure. Growth doesn't count as self-limited where a longer dose of the precursor, or of a co-reactant with Al or Zn, was found to raise the deposit steeply, to several layers. All four functionals put every checked deposition from a halide, a carbonyl or RuO4 too far uphill, by about half of its enthalpy's mean size, so a lack of growth, or etching, may be false even where they agree. This model missed our pass mark against published processes (70% of each outcome right, and temperatures within 50 K, better than guessing their median and 75% in order). So did an earlier version, whose cases guided its changes. It ran at its own doses, on flat faces, and is fitted to no case, but wasn't built blind to any. Growth counted, self-limited or not, at any temperature that the paper tried, unless one foreign solid stayed favoured. The figures are rev-vdW-DF2's. Its new cases are too few for a pass. Of 6 processes that grew the metal, it grew it in 3, but all of those are just old cases with one more dose. In 6 that grew an oxide or a nitride, it grew no metal, but nothing else either. For 7 precursors, its temperatures of decomposition were a mean 219 K from the published ones (42% of the absolute temperature; +162 K with its sign), or 120 K (23%; +40 K) if their carbon can become graphite, against 85 K for guessing their median. Many of the published ones are only upper bounds, and one is disputed. On the old cases, which are no test of the changes, it grew the metal in 19 of the 24 that did (RPBE in 4, and rev-vdW-DF2 in 2 if every adsorbate crowds every other), and wrongly in 3 of the 11 that didn't. It was off by 78 K (16%; +58 K) in 18 lowest reported temperatures of growth, against 47 K for guessing, and by 267 K (50%; +255 K) in 8 of decomposition, or 126 K (24%; +37 K) with graphite, against 86 K. Temperatures outside 50 to 650 °C count as those ends, and without graphite 9 of the 15 precursors didn't decompose below 650 °C. Most of the processes that grew the metal burn the ligands of Ru, Rh or Ir, and none confirms the model's growth from a chloride, or of a silicide or an aluminide. The model also missed our pass mark on published processes for Co, Cu, Ni, Pt, W and four nitrides, with no silicide or aluminide among them. They were listed beforehand, but the model was then changed after runs on closely related cycles, and a few weren't calculated. In rev-vdW-DF2 it grew the metal in 13 of 15 that did (7 if every adsorbate crowds every other, and 4 in RPBE), though two of those were only a Cu precursor's own decomposition. The count stayed at 13 until more of nitrogen's steps were added, which made it 14, but that came after these results had been seen, so the gain is no test. It grew the metal in just 2 of 12 more that had been set aside as poorer tests. It grew a conducting nitride in 2 of 10 that did, and only from 450 °C. Of 28 that gave an oxide, another nitride or nothing, it wrongly grew the conductor in 11 (4 with that crowding), and nothing in 14. With O₂ or O₃ as the only co-reactant, all 12 processes of Co, Cu, Ni and W really gave oxides, but it gave the metal in 7. It was off by a mean 122 K (23% of the absolute temperature; +89 K with its sign) in 11 lowest reported temperatures of growth, most of all on the nitrides, against 79 K for guessing their median. In 11 temperatures of decomposition, many only bounds and none on Cu or Ni, it was off by 264 K (51%; +264 K), or 135 K (26%; +84 K) with graphite, against 66 K. Those figures count as 650 °C the 2 that didn't grow below that, and the 7 that didn't decompose (1 with graphite)."], "members": [{"member": "RuAl(100)", "note": "Any metal from the precursor by itself grows at this compound face's rates, though it would soon cover the face, so such growth may be false. The precursor's carbon has no sink in the model's main runs, so any that stays shuts the face, and limits the growth by assumption. A lack of deposition by the precursor alone, or a window's upper end, is therefore no sign that it's stable. In the other limit, if its carbon can also become graphite with no barrier, which may be too easy, the precursor alone first goes on depositing at 425 °C in rev-vdW-DF2. Only bare C atoms and chains become graphite, so any other fragments can jam the face, and delay that by over 100 K.", "rev-vdW-DF2": 698.0, "r²SCAN+rVV10": 773.0, "optB88-vdW": 698.0, "RPBE": 798.0}, {"member": "RuAl(110)", "note": "Perhaps lower in RPBE. Any metal from the precursor by itself grows at this compound face's rates, though it would soon cover the face, so such growth may be false. The precursor's carbon has no sink in the model's main runs, so any that stays shuts the face, and limits the growth by assumption. A lack of deposition by the precursor alone, or a window's upper end, is therefore no sign that it's stable. In the other limit, if its carbon can also become graphite with no barrier, which may be too easy, the precursor alone first goes on depositing at 125 °C in rev-vdW-DF2. Only bare C atoms and chains become graphite, so any other fragments can jam the face, and delay that by over 100 K.", "rev-vdW-DF2": 398.0, "r²SCAN+rVV10": 423.0, "optB88-vdW": 373.0, "RPBE": 323.0}], "agreement": {"margin": 25.0, "all methods but RPBE": {"on_each_member's_sign": {"agree": 2, "disagree": 0}, "on_each_pair's_order": {"agree": 1, "disagree": 0}}, "all methods": {"on_each_member's_sign": {"agree": 2, "disagree": 0}, "on_each_pair's_order": {"agree": 1, "disagree": 0}}, "r²SCAN+rVV10 against rev-vdW-DF2": {"on_each_member's_sign": {"agree": 2, "disagree": 0}, "on_each_pair's_order": {"agree": 1, "disagree": 0}, "mean_difference": 50.0, "mean_absolute_difference_as_percent_of_the_mean_size": 9.1, "mean_absolute_difference_in_changes_between_members_as_percent_of_their_mean_size": 16.7}, "optB88-vdW against rev-vdW-DF2": {"on_each_member's_sign": {"agree": 2, "disagree": 0}, "on_each_pair's_order": {"agree": 1, "disagree": 0}, "mean_difference": -12.5, "mean_absolute_difference_as_percent_of_the_mean_size": 2.3, "mean_absolute_difference_in_changes_between_members_as_percent_of_their_mean_size": 8.3}, "RPBE against rev-vdW-DF2": {"on_each_member's_sign": {"agree": 2, "disagree": 0}, "on_each_pair's_order": {"agree": 1, "disagree": 0}, "mean_difference": 12.5, "mean_absolute_difference_as_percent_of_the_mean_size": 16.0, "mean_absolute_difference_in_changes_between_members_as_percent_of_their_mean_size": 58.3}}}, {"quantity": "the lowest temperature at which the precursor by itself goes on depositing if its carbon can also become graphite with no barrier, in K", "methods_and_checks": ["Our own mean-field simulations of thermal ALD on one face of the film, every 25 °C from 50 to 650 °C, with rate constants from plane-wave DFT: rev-vdW-DF2's structures and vibrations, and each functional's single points. Doses are 10 Pa of the precursor for 2 s and 100 Pa of each co-reactant for 10 s. optB88-vdW is close kin to rev-vdW-DF2, and RPBE has no dispersion, which can give a molecule a false barrier to landing. The model has only the film's own surface and buries free carbon only where a quantity says so, so it can miss the decomposition that ends a real window. It assumes that by-products never return, so that an uphill cycle can run, that a dose of Si or B limits itself, and that just one layer of a compound film can react in a cycle, and mixes freely. It also assumes that H and a co-reactant's own species don't crowd the precursor's, though in DFT's layers they do. Many windows rest on that, so a note gives rev-vdW-DF2's value with shared crowding where it differs. Each cycle has its own list of steps, whose choice can change a carbon-bearing precursor's growth hundreds of times, and decide whether there is any. A full layer can jam, since a step's products need their whole size in it, which can give a false lack of growth. Growth can be very sensitive to those sizes: making one residue 7% smaller cut one cycle's a hundredfold, and giving fragments that differ only in H their own sizes, in place of one, moved some onsets by over 200 K, in several functionals alike. Growth counts as the film's where it's near its composition, the precursor doesn't go on depositing with its residues, and no one foreign solid stays favoured, with over one atom a nm² of its foreign elements on the face, through all the doses (in unlimited growth, the precursor's) of the last cycle, or of most of the last ones where they swing. One usually is after some dose, so a real film may be impure. Growth doesn't count as self-limited where a longer dose of the precursor, or of a co-reactant with Al or Zn, was found to raise the deposit steeply, to several layers. All four functionals put every checked deposition from a halide, a carbonyl or RuO4 too far uphill, by about half of its enthalpy's mean size, so a lack of growth, or etching, may be false even where they agree. This model missed our pass mark against published processes (70% of each outcome right, and temperatures within 50 K, better than guessing their median and 75% in order). So did an earlier version, whose cases guided its changes. It ran at its own doses, on flat faces, and is fitted to no case, but wasn't built blind to any. Growth counted, self-limited or not, at any temperature that the paper tried, unless one foreign solid stayed favoured. The figures are rev-vdW-DF2's. Its new cases are too few for a pass. Of 6 processes that grew the metal, it grew it in 3, but all of those are just old cases with one more dose. In 6 that grew an oxide or a nitride, it grew no metal, but nothing else either. For 7 precursors, its temperatures of decomposition were a mean 219 K from the published ones (42% of the absolute temperature; +162 K with its sign), or 120 K (23%; +40 K) if their carbon can become graphite, against 85 K for guessing their median. Many of the published ones are only upper bounds, and one is disputed. On the old cases, which are no test of the changes, it grew the metal in 19 of the 24 that did (RPBE in 4, and rev-vdW-DF2 in 2 if every adsorbate crowds every other), and wrongly in 3 of the 11 that didn't. It was off by 78 K (16%; +58 K) in 18 lowest reported temperatures of growth, against 47 K for guessing, and by 267 K (50%; +255 K) in 8 of decomposition, or 126 K (24%; +37 K) with graphite, against 86 K. Temperatures outside 50 to 650 °C count as those ends, and without graphite 9 of the 15 precursors didn't decompose below 650 °C. Most of the processes that grew the metal burn the ligands of Ru, Rh or Ir, and none confirms the model's growth from a chloride, or of a silicide or an aluminide. The model also missed our pass mark on published processes for Co, Cu, Ni, Pt, W and four nitrides, with no silicide or aluminide among them. They were listed beforehand, but the model was then changed after runs on closely related cycles, and a few weren't calculated. In rev-vdW-DF2 it grew the metal in 13 of 15 that did (7 if every adsorbate crowds every other, and 4 in RPBE), though two of those were only a Cu precursor's own decomposition. The count stayed at 13 until more of nitrogen's steps were added, which made it 14, but that came after these results had been seen, so the gain is no test. It grew the metal in just 2 of 12 more that had been set aside as poorer tests. It grew a conducting nitride in 2 of 10 that did, and only from 450 °C. Of 28 that gave an oxide, another nitride or nothing, it wrongly grew the conductor in 11 (4 with that crowding), and nothing in 14. With O₂ or O₃ as the only co-reactant, all 12 processes of Co, Cu, Ni and W really gave oxides, but it gave the metal in 7. It was off by a mean 122 K (23% of the absolute temperature; +89 K with its sign) in 11 lowest reported temperatures of growth, most of all on the nitrides, against 79 K for guessing their median. In 11 temperatures of decomposition, many only bounds and none on Cu or Ni, it was off by 264 K (51%; +264 K), or 135 K (26%; +84 K) with graphite, against 66 K. Those figures count as 650 °C the 2 that didn't grow below that, and the 7 that didn't decompose (1 with graphite)."], "members": [{"member": "RuAl(100)", "note": "Any metal from the precursor by itself grows at this compound face's rates, though it would soon cover the face, so such growth may be false. The precursor's carbon has no sink in the model's main runs, so any that stays shuts the face, and limits the growth by assumption. A lack of deposition by the precursor alone, or a window's upper end, is therefore no sign that it's stable. In the other limit, if its carbon can also become graphite with no barrier, which may be too easy, the precursor alone first goes on depositing at 425 °C in rev-vdW-DF2. Only bare C atoms and chains become graphite, so any other fragments can jam the face, and delay that by over 100 K.", "rev-vdW-DF2": 698.0, "r²SCAN+rVV10": 773.0, "optB88-vdW": 698.0, "RPBE": 798.0}, {"member": "RuAl(110)", "note": "Perhaps lower in RPBE. Any metal from the precursor by itself grows at this compound face's rates, though it would soon cover the face, so such growth may be false. The precursor's carbon has no sink in the model's main runs, so any that stays shuts the face, and limits the growth by assumption. A lack of deposition by the precursor alone, or a window's upper end, is therefore no sign that it's stable. In the other limit, if its carbon can also become graphite with no barrier, which may be too easy, the precursor alone first goes on depositing at 125 °C in rev-vdW-DF2. Only bare C atoms and chains become graphite, so any other fragments can jam the face, and delay that by over 100 K.", "rev-vdW-DF2": 398.0, "r²SCAN+rVV10": 423.0, "optB88-vdW": 373.0, "RPBE": 323.0}], "agreement": {"margin": 25.0, "all methods but RPBE": {"on_each_member's_sign": {"agree": 2, "disagree": 0}, "on_each_pair's_order": {"agree": 1, "disagree": 0}}, "all methods": {"on_each_member's_sign": {"agree": 2, "disagree": 0}, "on_each_pair's_order": {"agree": 1, "disagree": 0}}, "r²SCAN+rVV10 against rev-vdW-DF2": {"on_each_member's_sign": {"agree": 2, "disagree": 0}, "on_each_pair's_order": {"agree": 1, "disagree": 0}, "mean_difference": 50.0, "mean_absolute_difference_as_percent_of_the_mean_size": 9.1, "mean_absolute_difference_in_changes_between_members_as_percent_of_their_mean_size": 16.7}, "optB88-vdW against rev-vdW-DF2": {"on_each_member's_sign": {"agree": 2, "disagree": 0}, "on_each_pair's_order": {"agree": 1, "disagree": 0}, "mean_difference": -12.5, "mean_absolute_difference_as_percent_of_the_mean_size": 2.3, "mean_absolute_difference_in_changes_between_members_as_percent_of_their_mean_size": 8.3}, "RPBE against rev-vdW-DF2": {"on_each_member's_sign": {"agree": 2, "disagree": 0}, "on_each_pair's_order": {"agree": 1, "disagree": 0}, "mean_difference": 12.5, "mean_absolute_difference_as_percent_of_the_mean_size": 16.0, "mean_absolute_difference_in_changes_between_members_as_percent_of_their_mean_size": 58.3}}}, {"quantity": "the width of the film's window of self-limited growth up to 400 °C, in K (25 for each temperature in it)", "methods_and_checks": ["Our own mean-field simulations of thermal ALD on one face of the film, every 25 °C from 50 to 650 °C, with rate constants from plane-wave DFT: rev-vdW-DF2's structures and vibrations, and each functional's single points. Doses are 10 Pa of the precursor for 2 s and 100 Pa of each co-reactant for 10 s. optB88-vdW is close kin to rev-vdW-DF2, and RPBE has no dispersion, which can give a molecule a false barrier to landing. The model has only the film's own surface and buries free carbon only where a quantity says so, so it can miss the decomposition that ends a real window. It assumes that by-products never return, so that an uphill cycle can run, that a dose of Si or B limits itself, and that just one layer of a compound film can react in a cycle, and mixes freely. It also assumes that H and a co-reactant's own species don't crowd the precursor's, though in DFT's layers they do. Many windows rest on that, so a note gives rev-vdW-DF2's value with shared crowding where it differs. Each cycle has its own list of steps, whose choice can change a carbon-bearing precursor's growth hundreds of times, and decide whether there is any. A full layer can jam, since a step's products need their whole size in it, which can give a false lack of growth. Growth can be very sensitive to those sizes: making one residue 7% smaller cut one cycle's a hundredfold, and giving fragments that differ only in H their own sizes, in place of one, moved some onsets by over 200 K, in several functionals alike. Growth counts as the film's where it's near its composition, the precursor doesn't go on depositing with its residues, and no one foreign solid stays favoured, with over one atom a nm² of its foreign elements on the face, through all the doses (in unlimited growth, the precursor's) of the last cycle, or of most of the last ones where they swing. One usually is after some dose, so a real film may be impure. Growth doesn't count as self-limited where a longer dose of the precursor, or of a co-reactant with Al or Zn, was found to raise the deposit steeply, to several layers. All four functionals put every checked deposition from a halide, a carbonyl or RuO4 too far uphill, by about half of its enthalpy's mean size, so a lack of growth, or etching, may be false even where they agree. This model missed our pass mark against published processes (70% of each outcome right, and temperatures within 50 K, better than guessing their median and 75% in order). So did an earlier version, whose cases guided its changes. It ran at its own doses, on flat faces, and is fitted to no case, but wasn't built blind to any. Growth counted, self-limited or not, at any temperature that the paper tried, unless one foreign solid stayed favoured. The figures are rev-vdW-DF2's. Its new cases are too few for a pass. Of 6 processes that grew the metal, it grew it in 3, but all of those are just old cases with one more dose. In 6 that grew an oxide or a nitride, it grew no metal, but nothing else either. For 7 precursors, its temperatures of decomposition were a mean 219 K from the published ones (42% of the absolute temperature; +162 K with its sign), or 120 K (23%; +40 K) if their carbon can become graphite, against 85 K for guessing their median. Many of the published ones are only upper bounds, and one is disputed. On the old cases, which are no test of the changes, it grew the metal in 19 of the 24 that did (RPBE in 4, and rev-vdW-DF2 in 2 if every adsorbate crowds every other), and wrongly in 3 of the 11 that didn't. It was off by 78 K (16%; +58 K) in 18 lowest reported temperatures of growth, against 47 K for guessing, and by 267 K (50%; +255 K) in 8 of decomposition, or 126 K (24%; +37 K) with graphite, against 86 K. Temperatures outside 50 to 650 °C count as those ends, and without graphite 9 of the 15 precursors didn't decompose below 650 °C. Most of the processes that grew the metal burn the ligands of Ru, Rh or Ir, and none confirms the model's growth from a chloride, or of a silicide or an aluminide. The model also missed our pass mark on published processes for Co, Cu, Ni, Pt, W and four nitrides, with no silicide or aluminide among them. They were listed beforehand, but the model was then changed after runs on closely related cycles, and a few weren't calculated. In rev-vdW-DF2 it grew the metal in 13 of 15 that did (7 if every adsorbate crowds every other, and 4 in RPBE), though two of those were only a Cu precursor's own decomposition. The count stayed at 13 until more of nitrogen's steps were added, which made it 14, but that came after these results had been seen, so the gain is no test. It grew the metal in just 2 of 12 more that had been set aside as poorer tests. It grew a conducting nitride in 2 of 10 that did, and only from 450 °C. Of 28 that gave an oxide, another nitride or nothing, it wrongly grew the conductor in 11 (4 with that crowding), and nothing in 14. With O₂ or O₃ as the only co-reactant, all 12 processes of Co, Cu, Ni and W really gave oxides, but it gave the metal in 7. It was off by a mean 122 K (23% of the absolute temperature; +89 K with its sign) in 11 lowest reported temperatures of growth, most of all on the nitrides, against 79 K for guessing their median. In 11 temperatures of decomposition, many only bounds and none on Cu or Ni, it was off by 264 K (51%; +264 K), or 135 K (26%; +84 K) with graphite, against 66 K. Those figures count as 650 °C the 2 that didn't grow below that, and the 7 that didn't decompose (1 with graphite)."], "members": [{"member": "RuAl(100)", "note": "Any metal from the precursor by itself grows at this compound face's rates, though it would soon cover the face, so such growth may be false. The precursor's carbon has no sink in the model's main runs, so any that stays shuts the face, and limits the growth by assumption. A lack of deposition by the precursor alone, or a window's upper end, is therefore no sign that it's stable. In the other limit, if its carbon can also become graphite with no barrier, which may be too easy, the precursor alone first goes on depositing at 425 °C in rev-vdW-DF2. Only bare C atoms and chains become graphite, so any other fragments can jam the face, and delay that by over 100 K.", "rev-vdW-DF2": 0.0, "r²SCAN+rVV10": 0.0, "optB88-vdW": 0.0, "RPBE": 0.0}, {"member": "RuAl(110)", "note": "Any metal from the precursor by itself grows at this compound face's rates, though it would soon cover the face, so such growth may be false. The precursor's carbon has no sink in the model's main runs, so any that stays shuts the face, and limits the growth by assumption. A lack of deposition by the precursor alone, or a window's upper end, is therefore no sign that it's stable. In the other limit, if its carbon can also become graphite with no barrier, which may be too easy, the precursor alone first goes on depositing at 125 °C in rev-vdW-DF2. Only bare C atoms and chains become graphite, so any other fragments can jam the face, and delay that by over 100 K. At 225 and 275 °C in RPBE the cycles don't settle, but swing, and their mean is given. Such swings need the model's uniform layer, and may not be real.", "rev-vdW-DF2": 0.0, "r²SCAN+rVV10": 0.0, "optB88-vdW": 0.0, "RPBE": 0.0}], "agreement": {"margin": 25.0, "all methods but RPBE": {"on_each_member's_sign": {"agree": 0, "disagree": 0, "too_close_to_tell": 2}, "on_each_pair's_order": {"agree": 0, "disagree": 0, "too_close_to_tell": 1}}, "all methods": {"on_each_member's_sign": {"agree": 0, "disagree": 0, "too_close_to_tell": 2}, "on_each_pair's_order": {"agree": 0, "disagree": 0, "too_close_to_tell": 1}}, "r²SCAN+rVV10 against rev-vdW-DF2": {"on_each_member's_sign": {"agree": 0, "disagree": 0, "too_close_to_tell": 2}, "on_each_pair's_order": {"agree": 0, "disagree": 0, "too_close_to_tell": 1}, "mean_difference": 0.0, "mean_absolute_difference_as_percent_of_the_mean_size": null, "mean_absolute_difference_in_changes_between_members_as_percent_of_their_mean_size": null}, "optB88-vdW against rev-vdW-DF2": {"on_each_member's_sign": {"agree": 0, "disagree": 0, "too_close_to_tell": 2}, "on_each_pair's_order": {"agree": 0, "disagree": 0, "too_close_to_tell": 1}, "mean_difference": 0.0, "mean_absolute_difference_as_percent_of_the_mean_size": null, "mean_absolute_difference_in_changes_between_members_as_percent_of_their_mean_size": null}, "RPBE against rev-vdW-DF2": {"on_each_member's_sign": {"agree": 0, "disagree": 0, "too_close_to_tell": 2}, "on_each_pair's_order": {"agree": 0, "disagree": 0, "too_close_to_tell": 1}, "mean_difference": 0.0, "mean_absolute_difference_as_percent_of_the_mean_size": null, "mean_absolute_difference_in_changes_between_members_as_percent_of_their_mean_size": null}}}]}